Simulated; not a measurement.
{"material": "P2₁/c Pt₅Se₄(001) on R3m BaTiO₃(11-20)", "family": "metals on semiconductors and insulators", "design": {"substrate": "BaTiO3 R3m", "film": "Pt5Se4", "fit": 1}, "method": "One abrupt interface between two stoichiometric slabs in vacuum, at 0 K, with the film strained to the substrate. Indices are on the axes of each space group's standard setting. Each crystal was relaxed beforehand in r²SCAN+rVV10 in VASP. The learned potential PET-MAD ranked its faces and endings, and with D3 chose the arrangement, and but for magnetic metals and some other magnets set the film's thinning and inner displacements and each slab's far face, which DFT holds as they are. r²SCAN+rVV10 in our DFT code (PAW, 480 eV, dipole correction) relaxed up to 6 Å on each side of the interface, and the same atoms of each slab alone, for up to three pairs of endings. The values are those of the pair with the highest work of separation less the cost of its two cuts, which is the potential's less what the bare slabs gain in DFT. Band edges are those of the unstrained bulk crystals in HSE06, plus any spin–orbit shift from r²SCAN in VASP, lined up by the atoms' potentials in each slab's middle, and followed to the interface along any field there.", "check_against_measurements": {"summary": "The barriers were compared with published measurements on 249 pairs, whatever face was measured and with a pair's two barriers related by its measured gap, and were 0.45 eV off for electrons and 0.53 for holes (root mean square), with the largest misses on wide gaps. Their differences between two substrates under one metal beat predicting none, though for electrons only narrowly without the gaps of over 5 eV, but those between two metals on one substrate didn't: they were 0.44 eV off against 0.38, though 70% of those measured at 0.2 eV or more had the right sign. The works were compared with those of 62 pairs, mostly from liquid drops on ceramics or glass and then raised by 28% (the median by which the solid metals' calculated surface energies exceed their liquids' measured surface tensions), and were 0.76 J/m² too high on average, most of all on nitrides, SiC and diamond, and their differences were worse than predicting none (1.04 against 0.54 J/m²). The dipole is unchecked. Where two metals' barriers were calculated to differ by 0.65 eV or more, the measured difference was typically a third of that, so a ranking of metals is the calculation's, and may not hold in real contacts. The 25 electron barriers that were calculated at 0.6 eV or less, with 1.5 eV or more for holes, were 0.5 eV too low on average. About a fifth of the library was added after this comparison: most of its magnets, ordered alloys and semimetals, every crystal of over 24 atoms, and those with Pr, Nd or a noble gas. Eleven electron barriers with those metals, seven of them Cr's, were then 0.77 eV off, or 0.43 without Cr on BN, which was 2.2 eV too low. Three more were stopped unfinished.", "properties": {"electron barrier": {"bar": "missed, with an error in a change of substrate of 0.63 eV, against a bar of 0.40 and 1.31 for predicting no change", "least_change_taken_as_resolved": "0.65 eV"}, "hole barrier": {"bar": "missed, with an error in a change of substrate of 0.80 eV, against a bar of 0.40 and 1.71 for predicting no change", "least_change_taken_as_resolved": "0.8 eV"}}, "failed": {"a barrier's change between two metals on one substrate": "an error of 0.44 eV, against a bar of 0.40 and 0.38 for predicting no change", "work of separation": "an error in a change of 1.04 J/m², against a bar of 0.45 and 0.54 for predicting no change"}}, "known_limit": "Against measurements of liquid metals on crystals with a gap, this method's works of separation did worse than predicting no change. They are those of ideal, clean faces, and can be many times the measured ones, above all on diamond, SiC and nitrides.", "warnings": ["Nothing tests how far the two crystals would react in time, or whether this interface could be grown. Other faces, endings or oxygen contents can give very different values."], "caution": "Some of these results are doubtful; see the notes after them.", "substrate": {"formula": "BaTiO3", "space_group": "R3m", "lattice_lengths_A": [5.654, 5.654, 6.944], "face": "(11-20)", "cells_in_the_ending": 1, "outer_planes_before_relaxing": "O, BaTiO at 1.4 Å, O₂ at 2.8 Å (the cut goes through a plane of O₂, and leaves it partly filled, with O)", "on_the_relaxed_bare_face": "each element's outermost atom lies at a depth of 0.0 Å for O, 1.0 Å for Ba and 1.2 Å for Ti", "hse06_gap_eV": 3.67, "r2scan_rvv10_gap_without_spin_orbit_coupling_eV": 2.6, "spin_orbit_coupling_included": true, "bare_ionisation_energy_eV": 7.01, "bare_electron_affinity_eV": 3.35}, "film": {"formula": "Pt5Se4", "space_group": "P2_1/c", "lattice_lengths_A": [6.603, 4.636, 11.174], "face": "(001)", "cells_in_the_ending": 1, "outer_planes_before_relaxing": "Pt, Se₂ at 0.3 Å, Pt₃ at 1.9 Å", "on_the_relaxed_bare_face": "each element's outermost atom lies at a depth of 0.0 Å for Pt and 0.0 Å for Se", "note": "The lattice lengths are the unstrained crystal's, and the bare levels the strained film's.", "bare_work_function_eV": 5.33}, "fit": "3 cells of Pt₅Se₄(001) on 4 of BaTiO₃(11-20), with [110] along [1-10-1], in 90.7 Å² and 221 atoms; the film is strained by −0.4% and −0.9% in the plane and +0.8% along its normal", "values": {"electron_barrier_eV": 1.15, "hole_barrier_eV": 2.52, "work_of_separation_J_per_m2": 0.61, "shortest_distance_across_A": 2.19, "interface_dipole_eV": 0.83}, "standard_errors": {}, "definitions": {"electron_barrier_eV": "The substrate's conduction edge less the Fermi level.", "hole_barrier_eV": "The Fermi level less the substrate's valence edge.", "work_of_separation_J_per_m2": "The energy to part the interface into two relaxed slabs, with the film still strained.", "shortest_distance_across_A": "The shortest distance between an atom of the substrate and one of the film.", "interface_dipole_eV": "How far joining raises the film's levels against the substrate's, from where a common vacuum level puts them."}, "search": ["the learned potential PET-MAD, with D3's dispersion, relaxed 32 placings, and has a work of separation of 0.73 J/m² for this one", "BaTiO₃ ends, before relaxing and in one cell of its face, in O, BaTiO at 1.4 Å, O₂ at 2.8 Å (the cut goes through a plane of O₂, and leaves it partly filled, with O)", "Pt₅Se₄ ends, before relaxing and in one cell of its face, in Pt, Se₂ at 0.3 Å, Pt₃ at 1.9 Å"], "other_endings": [], "bonding": "shortest distance across 2.19 Å (Pt–O, the film's atom first); contacts within 1.17 times their covalent radii and 0.7 Å of both atoms' shortest: Pt–O 2.2 per nm² at 2.19–2.21 Å, Pt–Ba 1.1 per nm² at 3.40 Å, Se–Ba 4.4 per nm² at 3.41–3.85 Å", "structure": {"cell_A": [[8.003, 0.0, 0.0], [0.031, 11.329, 0.0], [0.0, 0.0, 50.4]], "symbols": "O Ba Ti O O O Ba Ti O O O Ba Ti O O O Ba Ti O O O Ba Ti O O O Ba Ti O O O Ba Ti O O O Ba Ti O O O Ba Ti O O O Ba Ti O O O Ba Ti O O O Ba Ti O O O Ba Ti O O O Ba Ti O O O Ba Ti O O O Ba Ti O O O Ba Ti O O O Ba Ti O O O Ba Ti O O O Ba Ti O O O Ba Ti O O O Ba Ti O O O Ba Ti O O O Ba Ti O O O Ba Ti O O O Ba Ti O O O Ba Ti O O O Ba Ti O O Pt Se Se Pt Pt Pt Se Se Pt Pt Se Se Pt Pt Pt Se Se Pt Pt Se Se Pt Pt Pt Se Se Pt Pt Se Se Pt Pt Pt Se Se Pt Pt Se Se Pt Pt Pt Se Se Pt Pt Se Se Pt Pt Pt Se Se Pt Pt Se Se Pt Pt Pt Se Se Pt Pt Se Se Pt Pt Pt Se Se Pt Pt Se Se Pt Pt Pt Se Se Pt", "substrate_atoms": 140, "positions_from_the_learned_potential_A": [[1.98, 4.23, 7.31], [4.0, 5.64, 8.34], [2.0, 3.03, 8.56], [3.96, 2.67, 8.48], [1.97, 4.16, 9.98], [1.96, 1.24, 9.82], [4.01, 2.82, 11.34], [2.06, 0.08, 11.28], [3.94, 5.61, 11.29], [1.96, 1.34, 12.7], [1.97, 4.17, 12.74], [4.01, 5.66, 14.13], [2.05, 2.89, 14.13], [3.94, 2.77, 14.13], [1.97, 4.17, 15.53], [1.96, 1.34, 15.57], [4.01, 2.83, 16.96], [2.04, 0.05, 16.96], [3.95, 5.6, 16.96], [1.96, 1.34, 18.36], [1.97, 4.17, 18.39], [4.01, 5.66, 19.79], [2.05, 2.89, 19.79], [3.94, 2.77, 19.79], [1.97, 4.15, 21.18], [1.96, 1.34, 21.27], [4.01, 2.81, 22.58], [2.04, 0.06, 22.66], [3.94, 5.59, 22.65], [1.92, 1.23, 24.16], [1.97, 4.14, 24.03], [3.96, 5.66, 25.62], [2.02, 2.92, 25.34], [3.94, 2.65, 25.42], [1.93, 4.02, 26.76], [1.99, 9.9, 7.31], [4.01, 11.31, 8.34], [2.02, 8.7, 8.56], [3.98, 8.33, 8.48], [1.99, 9.82, 9.98], [1.97, 6.91, 9.82], [4.02, 8.49, 11.34], [2.07, 5.74, 11.28], [3.96, 11.28, 11.29], [1.98, 7.0, 12.7], [1.98, 9.83, 12.74], [4.03, 11.33, 14.13], [2.06, 8.55, 14.13], [3.96, 8.44, 14.13], [1.98, 9.83, 15.53], [1.98, 7.0, 15.57], [4.02, 8.49, 16.96], [2.05, 5.72, 16.96], [3.96, 11.27, 16.96], [1.98, 7.0, 18.36], [1.98, 9.83, 18.39], [4.03, 11.33, 19.79], [2.06, 8.55, 19.79], [3.96, 8.44, 19.79], [1.98, 9.83, 21.15], [1.98, 7.0, 21.26], [4.02, 8.48, 22.57], [2.08, 5.73, 22.64], [3.94, 11.27, 22.66], [1.99, 6.89, 24.11], [1.99, 9.78, 23.88], [4.01, 11.31, 25.61], [1.96, 8.65, 25.29], [4.06, 8.32, 25.37], [2.1, 9.84, 26.53], [5.98, 4.23, 7.31], [8.0, 5.64, 8.34], [6.01, 3.03, 8.56], [7.96, 2.67, 8.48], [5.97, 4.16, 9.98], [5.96, 1.24, 9.82], [8.01, 2.82, 11.34], [6.06, 0.08, 11.28], [7.94, 5.61, 11.29], [5.96, 1.34, 12.7], [5.97, 4.17, 12.74], [8.02, 5.66, 14.13], [6.05, 2.89, 14.13], [7.94, 2.77, 14.13], [5.97, 4.17, 15.53], [5.96, 1.34, 15.57], [8.01, 2.83, 16.96], [6.04, 0.05, 16.96], [7.95, 5.6, 16.96], [5.96, 1.34, 18.36], [5.97, 4.17, 18.39], [8.02, 5.66, 19.79], [6.05, 2.89, 19.79], [7.94, 2.77, 19.79], [5.97, 4.16, 21.16], [5.96, 1.34, 21.26], [8.0, 2.8, 22.6], [6.07, 0.08, 22.67], [7.95, 5.59, 22.64], [5.96, 1.22, 24.11], [5.97, 4.1, 23.9], [8.01, 5.63, 25.62], [6.02, 3.01, 25.37], [7.91, 2.67, 25.44], [5.89, 4.3, 26.52], [5.99, 9.9, 7.31], [8.01, 11.31, 8.34], [6.02, 8.7, 8.56], [7.98, 8.33, 8.48], [5.99, 9.82, 9.98], [5.97, 6.91, 9.82], [8.02, 8.49, 11.34], [6.07, 5.74, 11.28], [7.96, 11.28, 11.29], [5.98, 7.0, 12.7], [5.99, 9.83, 12.74], [8.03, 11.33, 14.13], [6.06, 8.55, 14.13], [7.96, 8.44, 14.13], [5.99, 9.83, 15.53], [5.98, 7.0, 15.57], [8.02, 8.49, 16.96], [6.06, 5.72, 16.96], [7.97, 11.27, 16.96], [5.98, 7.0, 18.36], [5.99, 9.83, 18.39], [8.03, 11.33, 19.79], [6.06, 8.55, 19.79], [7.96, 8.44, 19.79], [5.98, 9.81, 21.16], [5.98, 6.99, 21.27], [8.01, 8.48, 22.57], [6.09, 5.71, 22.66], [7.96, 11.26, 22.62], [6.02, 6.88, 24.14], [5.99, 9.79, 23.95], [8.02, 11.31, 25.85], [5.98, 8.63, 25.32], [8.02, 8.35, 25.4], [6.04, 9.84, 26.66], [1.78, 4.28, 43.09], [2.57, 6.55, 43.08], [6.32, 5.78, 42.99], [0.95, 7.41, 41.4], [7.95, 4.95, 41.36], [7.12, 2.41, 41.43], [1.71, 4.06, 39.83], [5.44, 3.29, 39.83], [6.21, 5.57, 39.51], [2.22, 5.57, 37.81], [7.29, 1.81, 37.49], [7.83, 5.56, 37.43], [2.23, 7.45, 35.93], [2.24, 3.68, 35.9], [7.58, 3.68, 35.87], [1.99, 5.57, 34.37], [5.19, 5.55, 34.31], [7.6, 5.56, 33.99], [3.63, 5.55, 32.33], [7.11, 4.01, 31.99], [0.09, 7.09, 31.99], [5.43, 4.93, 30.46], [1.88, 6.2, 30.51], [0.96, 3.71, 30.43], [3.59, 5.42, 28.95], [7.31, 4.57, 28.84], [0.05, 6.86, 28.76], [7.12, 8.06, 43.09], [7.92, 10.33, 43.08], [3.66, 9.55, 42.99], [6.29, 11.18, 41.4], [5.3, 8.72, 41.36], [4.47, 6.19, 41.43], [7.06, 7.84, 39.83], [2.78, 7.07, 39.83], [3.56, 9.35, 39.51], [7.57, 9.35, 37.81], [4.63, 5.58, 37.49], [5.17, 9.34, 37.43], [7.58, 11.22, 35.93], [7.58, 7.45, 35.9], [4.93, 7.46, 35.87], [7.34, 9.35, 34.37], [2.53, 9.32, 34.31], [4.94, 9.34, 33.99], [0.92, 9.38, 32.31], [4.36, 7.84, 32.0], [5.38, 10.87, 31.93], [2.67, 8.73, 30.42], [7.15, 9.98, 30.48], [6.18, 7.52, 30.43], [0.78, 9.14, 28.9], [4.51, 8.3, 28.77], [5.35, 10.55, 28.59], [4.43, 0.51, 43.09], [5.23, 2.78, 43.08], [0.98, 2.0, 42.99], [3.6, 3.63, 41.4], [2.61, 1.17, 41.36], [1.81, 9.97, 41.43], [4.37, 0.28, 39.83], [0.13, 10.85, 39.83], [0.87, 1.8, 39.51], [4.88, 1.8, 37.81], [1.98, 9.36, 37.49], [2.48, 1.79, 37.43], [4.89, 3.67, 35.93], [4.92, 11.23, 35.9], [2.27, 11.24, 35.87], [4.65, 1.79, 34.37], [7.84, 1.77, 34.31], [2.25, 1.78, 33.99], [6.26, 1.76, 32.25], [1.66, 0.32, 31.91], [2.85, 3.27, 31.96], [7.98, 1.18, 30.29], [4.49, 2.42, 30.34], [3.58, 11.28, 30.32], [6.1, 1.55, 28.67], [1.93, 0.89, 28.63], [2.74, 3.18, 28.58]], "relaxed_positions_A": [[1.98, 4.23, 7.31], [4.0, 5.64, 8.34], [2.0, 3.03, 8.56], [3.96, 2.67, 8.48], [1.97, 4.16, 9.98], [1.96, 1.24, 9.82], [4.01, 2.82, 11.34], [2.06, 0.08, 11.28], [3.94, 5.61, 11.29], [1.96, 1.34, 12.7], [1.97, 4.17, 12.74], [4.01, 5.66, 14.13], [2.05, 2.89, 14.13], [3.94, 2.77, 14.13], [1.97, 4.17, 15.53], [1.96, 1.34, 15.57], [4.01, 2.83, 16.96], [2.04, 0.05, 16.96], [3.95, 5.6, 16.96], [1.96, 1.34, 18.36], [1.97, 4.17, 18.39], [4.01, 5.66, 19.79], [2.05, 2.89, 19.79], [3.94, 2.77, 19.79], [1.97, 4.16, 21.18], [1.96, 1.35, 21.26], [4.01, 2.8, 22.59], [2.05, 0.05, 22.64], [3.94, 5.59, 22.64], [1.93, 1.22, 24.15], [1.97, 4.14, 24.02], [3.96, 5.64, 25.58], [2.01, 2.92, 25.34], [3.94, 2.66, 25.41], [1.92, 4.04, 26.74], [1.99, 9.9, 7.31], [4.01, 11.31, 8.34], [2.02, 8.7, 8.56], [3.98, 8.33, 8.48], [1.99, 9.82, 9.98], [1.97, 6.91, 9.82], [4.02, 8.49, 11.34], [2.07, 5.74, 11.28], [3.96, 11.28, 11.29], [1.98, 7.0, 12.7], [1.98, 9.83, 12.74], [4.03, 11.33, 14.13], [2.06, 8.55, 14.13], [3.96, 8.44, 14.13], [1.98, 9.83, 15.53], [1.98, 7.0, 15.57], [4.02, 8.49, 16.96], [2.05, 5.72, 16.96], [3.96, 11.27, 16.96], [1.98, 7.0, 18.36], [1.98, 9.83, 18.39], [4.03, 11.33, 19.79], [2.06, 8.55, 19.79], [3.96, 8.44, 19.79], [1.99, 9.83, 21.15], [1.98, 7.0, 21.25], [4.03, 8.47, 22.57], [2.07, 5.72, 22.62], [3.94, 11.27, 22.64], [1.99, 6.89, 24.09], [1.99, 9.79, 23.88], [4.01, 11.29, 25.58], [1.97, 8.65, 25.28], [4.06, 8.33, 25.35], [2.1, 9.84, 26.53], [5.98, 4.23, 7.31], [8.0, 5.64, 8.34], [6.01, 3.03, 8.56], [7.96, 2.67, 8.48], [5.97, 4.16, 9.98], [5.96, 1.24, 9.82], [8.01, 2.82, 11.34], [6.06, 0.08, 11.28], [7.94, 5.61, 11.29], [5.96, 1.34, 12.7], [5.97, 4.17, 12.74], [8.02, 5.66, 14.13], [6.05, 2.89, 14.13], [7.94, 2.77, 14.13], [5.97, 4.17, 15.53], [5.96, 1.34, 15.57], [8.01, 2.83, 16.96], [6.04, 0.05, 16.96], [7.95, 5.6, 16.96], [5.96, 1.34, 18.36], [5.97, 4.17, 18.39], [8.02, 5.66, 19.79], [6.05, 2.89, 19.79], [7.94, 2.77, 19.79], [5.97, 4.17, 21.16], [5.96, 1.35, 21.26], [8.0, 2.8, 22.6], [6.07, 0.07, 22.66], [7.96, 5.59, 22.63], [5.96, 1.22, 24.11], [5.97, 4.11, 23.9], [8.02, 5.61, 25.58], [6.01, 3.01, 25.36], [7.92, 2.67, 25.42], [5.9, 4.31, 26.51], [5.99, 9.9, 7.31], [8.01, 11.31, 8.34], [6.02, 8.7, 8.56], [7.98, 8.33, 8.48], [5.99, 9.82, 9.98], [5.97, 6.91, 9.82], [8.02, 8.49, 11.34], [6.07, 5.74, 11.28], [7.96, 11.28, 11.29], [5.98, 7.0, 12.7], [5.99, 9.83, 12.74], [8.03, 11.33, 14.13], [6.06, 8.55, 14.13], [7.96, 8.44, 14.13], [5.99, 9.83, 15.53], [5.98, 7.0, 15.57], [8.02, 8.49, 16.96], [6.06, 5.72, 16.96], [7.97, 11.27, 16.96], [5.98, 7.0, 18.36], [5.99, 9.83, 18.39], [8.03, 11.33, 19.79], [6.06, 8.55, 19.79], [7.96, 8.44, 19.79], [5.98, 9.82, 21.16], [5.98, 7.0, 21.26], [8.01, 8.47, 22.58], [6.08, 5.71, 22.65], [7.96, 11.26, 22.62], [6.02, 6.88, 24.13], [6.0, 9.8, 23.95], [8.03, 11.3, 25.79], [5.99, 8.64, 25.32], [8.03, 8.35, 25.38], [6.07, 9.84, 26.66], [1.76, 4.31, 43.11], [2.56, 6.58, 43.11], [6.31, 5.8, 43.02], [0.93, 7.43, 41.42], [7.94, 4.97, 41.38], [7.11, 2.44, 41.45], [1.7, 4.09, 39.86], [5.43, 3.32, 39.86], [6.2, 5.6, 39.53], [2.21, 5.6, 37.83], [7.28, 1.83, 37.52], [7.81, 5.59, 37.45], [2.22, 7.47, 35.95], [2.22, 3.7, 35.92], [7.57, 3.71, 35.89], [1.98, 5.6, 34.39], [5.17, 5.57, 34.33], [7.58, 5.59, 34.01], [3.62, 5.57, 32.34], [7.1, 4.04, 31.99], [0.09, 7.1, 32.0], [5.4, 4.93, 30.46], [1.84, 6.19, 30.51], [0.94, 3.7, 30.45], [3.54, 5.4, 28.96], [7.3, 4.57, 28.85], [0.03, 6.86, 28.74], [7.11, 8.09, 43.11], [7.91, 10.35, 43.11], [3.65, 9.58, 43.02], [6.28, 11.21, 41.42], [5.28, 8.75, 41.38], [4.45, 6.22, 41.45], [7.05, 7.86, 39.86], [2.77, 7.1, 39.86], [3.54, 9.37, 39.53], [7.55, 9.38, 37.83], [4.62, 5.61, 37.52], [5.16, 9.37, 37.45], [7.56, 11.25, 35.95], [7.57, 7.48, 35.92], [4.91, 7.49, 35.89], [7.32, 9.37, 34.39], [2.52, 9.35, 34.33], [4.93, 9.36, 34.01], [0.92, 9.38, 32.31], [4.37, 7.85, 32.0], [5.39, 10.88, 31.95], [2.67, 8.73, 30.43], [7.13, 9.98, 30.49], [6.19, 7.52, 30.44], [0.77, 9.14, 28.93], [4.51, 8.32, 28.78], [5.29, 10.59, 28.59], [4.42, 0.53, 43.11], [5.22, 2.8, 43.11], [0.96, 2.03, 43.02], [3.59, 3.66, 41.42], [2.6, 1.19, 41.38], [1.8, 9.99, 41.45], [4.36, 0.31, 39.86], [0.11, 10.87, 39.86], [0.86, 1.82, 39.53], [4.87, 1.82, 37.83], [1.96, 9.39, 37.52], [2.47, 1.81, 37.45], [4.87, 3.7, 35.95], [4.91, 11.25, 35.92], [2.26, 11.26, 35.89], [4.64, 1.82, 34.39], [7.83, 1.8, 34.33], [2.24, 1.81, 34.01], [6.25, 1.78, 32.27], [1.64, 0.32, 31.92], [2.83, 3.29, 31.97], [7.96, 1.18, 30.32], [4.46, 2.42, 30.37], [3.57, 11.28, 30.36], [6.07, 1.57, 28.72], [1.91, 0.86, 28.66], [2.71, 3.15, 28.58]], "largest_force_eV_per_A": 0.04}, "notes_on_the_results": {"warnings": ["BaTiO₃'s bare levels, and so the dipole, are those of its partly filled plane, and may be far from a real surface's. So may the line-up, where the crystals hardly bond."]}, "run_times": ["structure search with the learned potential PET-MAD and D3 (221 atoms): 471 s on 16 vCPUs (AMD EPYC).", "r²SCAN+rVV10 potentials and edges of a bulk crystal in our DFT code (5 atoms): 8 s on 16 vCPUs (Intel Xeon).", "HSE06 band edges of a bulk crystal in our DFT code (5 atoms): 6 s on 16 vCPUs (AMD EPYC).", "r²SCAN+rVV10 relaxation of a slab in our DFT code, 3 runs (81 to 221 atoms): 89 to 1,732 s each on 16 vCPUs (Intel Xeon).", "r²SCAN+rVV10 single point of a slab in our DFT code (221 atoms): 455 s on 60 vCPUs (Intel Xeon).", "r²SCAN+rVV10 single point of a slab in our DFT code, 2 runs (81 to 140 atoms): 144 to 233 s each on 16 vCPUs (Intel Xeon)."]}